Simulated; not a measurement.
{"series": "The 180° wall on (010), with the tetragonal pattern reversed and the polar layers in register, which is locally Pbca, moving so that the threefold oxygens pass through the cations' plane, into the next tetrahedron along c, with Sr in place of a cation paired with a vacancy of O, neutral, at (0, 0, 0) and (0.25, −0.25, 0.25) of the non-polar parent's cell, in a supercell of 168 sites", "what_changes": "the crystal", "about": "These values are gathered from the members' own records, and the series may have further members that aren't given here. A pair of members is compared in the methods that have both. The methods disagree on it if two put it in opposite orders, each by more than any stated margin, and it's otherwise too close to tell if one is within that margin. Signs are counted likewise. A percentage is null where the mean size is within the margin. Agreement between methods doesn't show that they're right.", "quantities": [{"quantity": "the defect's binding energy to the wall, in eV", "methods_and_checks": ["Plane-wave PAW DFT at 0 K in the DFT code. The structures are r²SCAN+rVV10's, and the other methods are single points on those, scaled to their own lattices. No measured binding energy was found. In cells of 1.5 to 2.25 times the area, those of 54 cases in wurtzites changed on average by 7% of their mean size (one more took another form), three in PbTiO₃ by 27% and nine in HfO₂ by 23%."], "members": [{"member": "HfO₂", "r²SCAN+rVV10": 0.111, "r²SCAN": 0.116, "PBEsol": 0.109, "LDA": 0.108, "HSE06": 0.114}, {"member": "Hf₀.₅Zr₀.₅O₂ (ordered, in planes that alternate along c)", "r²SCAN+rVV10": 0.121, "r²SCAN": 0.126, "PBEsol": 0.119, "LDA": 0.116, "HSE06": 0.124}], "agreement": {"margin": 0.02, "all methods": {"on_each_member's_sign": {"agree": 2, "disagree": 0}, "on_each_pair's_order": {"agree": 0, "disagree": 0, "too_close_to_tell": 1}}, "r²SCAN against r²SCAN+rVV10": {"on_each_member's_sign": {"agree": 2, "disagree": 0}, "on_each_pair's_order": {"agree": 0, "disagree": 0, "too_close_to_tell": 1}, "mean_difference": 0.005, "mean_absolute_difference_as_percent_of_the_mean_size": 4.3, "mean_absolute_difference_in_changes_between_members_as_percent_of_their_mean_size": null}, "PBEsol against r²SCAN+rVV10": {"on_each_member's_sign": {"agree": 2, "disagree": 0}, "on_each_pair's_order": {"agree": 0, "disagree": 0, "too_close_to_tell": 1}, "mean_difference": -0.002, "mean_absolute_difference_as_percent_of_the_mean_size": 1.7, "mean_absolute_difference_in_changes_between_members_as_percent_of_their_mean_size": null}, "LDA against r²SCAN+rVV10": {"on_each_member's_sign": {"agree": 2, "disagree": 0}, "on_each_pair's_order": {"agree": 0, "disagree": 0, "too_close_to_tell": 1}, "mean_difference": -0.004, "mean_absolute_difference_as_percent_of_the_mean_size": 3.4, "mean_absolute_difference_in_changes_between_members_as_percent_of_their_mean_size": null}, "HSE06 against r²SCAN+rVV10": {"on_each_member's_sign": {"agree": 2, "disagree": 0}, "on_each_pair's_order": {"agree": 0, "disagree": 0, "too_close_to_tell": 1}, "mean_difference": 0.003, "mean_absolute_difference_as_percent_of_the_mean_size": 2.6, "mean_absolute_difference_in_changes_between_members_as_percent_of_their_mean_size": null}}}, {"quantity": "the barrier of the step through the defect, as the mean of its two directions, less the clean wall's, in eV"}, {"quantity": "the highest climb to pass the defect, in the harder direction, less the clean wall's barrier, in eV"}]}